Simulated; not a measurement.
{"series": "Clusters of 6 atoms on bare C54-TiSi₂(001)", "what_changes": "the metal", "about": "These values are gathered from the members' own records, and the series may have further members that aren't given here. A pair of members is compared in the methods that have both. The methods disagree on it if two put it in opposite orders, each by more than any stated margin, and it's otherwise too close to tell if one is within that margin. Signs are counted likewise. A percentage is null where the mean size is within the margin. Agreement between methods doesn't show that they're right.", "quantities": [{"quantity": "heaped less flat, for the whole cluster (positive if flat is lower), in eV", "methods_and_checks": ["Slab DFT in our DFT code, on the lowest flat and heaped clusters that a search with learned potentials and DFT found. Each semilocal method relaxed those, and any hybrid's or VASP's values are single points. A positive binding is a gain. One that breaks or much stretches a bond of the slab counts as reacted, and is used only where no other was found, or where most clusters react. A cluster is heaped if an atom sits on top of others, or stands over 1.2 Å above one and clearly further from the slab, so an upright one counts. Any other is called flat, and can be tilted, puckered or even three-dimensional. Either may be a saddle. This method missed our own marks against measurements. In r²SCAN+rVV10, dimers' binding on metals had a median error of 47% (0.09 eV; always guessing the measured median gives 34%), too strong in 6 of 14, with the right sign in 10 of 11 changes over 0.1 eV. Lone atoms' binding, nearly all on metals, had a median error of 26% (0.53 eV; always guessing the measured median gives 15%), too strong in 21 of 26, with the right sign in 48 of 62 changes over 0.1 eV. Whether the flat cluster of six is the lower gave the observed wetting in 50 of 59 pairs, and wrongly said 'wets' in 9 and 'does not wet' in 0, while guessing that metals alone are wetted gets 50. No nitride, silica or passivated face was among these. The search can miss a form's lowest cluster, and the slab, its mesh or a sheet's cell can be too small. A search of twice the effort from another seed, on 25 random pairs whose surface mostly stays intact, ended over 0.1 eV lower for 8 of 129 structures and as much higher for 1 (by at most 1.2 eV, or 11% of that one's binding against free atoms). It found 6 forms that the first hadn't, and missed 3. With a denser mesh (and a metal one layer thicker) or a wider sheet, the binding per atom of 12 clusters of four against free atoms moved by at most 0.09 eV (2%). Heaped less flat moved by at most 0.11 eV (10% of its mean size), but for one case whose new search missed the lowest heap, by 2.0 eV."], "members": [{"member": "Al", "note": "Its own record lists doubts.", "r²SCAN+rVV10": 0.27, "RPBE": 0.16, "PBEsol": 0.24}, {"member": "In", "note": "Its own record lists doubts.", "r²SCAN+rVV10": -0.02, "RPBE": -0.05, "PBEsol": -0.04}, {"member": "Mg", "note": "A reacted structure lies 0.5 eV lower in r²SCAN+rVV10. Its own record lists doubts.", "r²SCAN+rVV10": 0.73, "RPBE": 0.63, "PBEsol": 0.76}, {"member": "Mn", "note": "A reacted structure lies 2.2 eV lower in r²SCAN+rVV10. Its own record lists doubts.", "r²SCAN+rVV10": 0.45, "RPBE": 0.24, "PBEsol": -0.04}, {"member": "Mo", "note": "A reacted structure lies 2.6 eV lower in r²SCAN+rVV10. Its own record lists doubts.", "r²SCAN+rVV10": -0.13, "RPBE": -0.21, "PBEsol": -0.12}, {"member": "Re", "note": "A reacted structure lies 3.8 eV lower in r²SCAN+rVV10. Its own record lists doubts.", "r²SCAN+rVV10": 0.12, "RPBE": -0.3, "PBEsol": 0.09}, {"member": "Sn", "note": "Its own record lists doubts.", "r²SCAN+rVV10": 1.09, "RPBE": 0.74, "PBEsol": 0.87}, {"member": "W", "note": "A reacted structure lies 3.3 eV lower in r²SCAN+rVV10. Its own record lists doubts.", "r²SCAN+rVV10": -0.19, "RPBE": -0.45, "PBEsol": -0.31}], "agreement": {"margin": 0.05, "all methods": {"on_each_member's_sign": {"agree": 5, "disagree": 1, "too_close_to_tell": 2}, "on_each_pair's_order": {"agree": 23, "disagree": 4, "too_close_to_tell": 1}}, "RPBE against r²SCAN+rVV10": {"on_each_member's_sign": {"agree": 6, "disagree": 1, "too_close_to_tell": 1}, "on_each_pair's_order": {"agree": 26, "disagree": 2}, "mean_difference": -0.195, "mean_absolute_difference_as_percent_of_the_mean_size": 52.0, "mean_absolute_difference_in_changes_between_members_as_percent_of_their_mean_size": 31.4}, "PBEsol against r²SCAN+rVV10": {"on_each_member's_sign": {"agree": 6, "disagree": 0, "too_close_to_tell": 2}, "on_each_pair's_order": {"agree": 25, "disagree": 2, "too_close_to_tell": 1}, "mean_difference": -0.109, "mean_absolute_difference_as_percent_of_the_mean_size": 31.7, "mean_absolute_difference_in_changes_between_members_as_percent_of_their_mean_size": 34.3}}}, {"quantity": "binding per atom, against lone adatoms, in eV", "methods_and_checks": ["Slab DFT in our DFT code, on the lowest flat and heaped clusters that a search with learned potentials and DFT found. Each semilocal method relaxed those, and any hybrid's or VASP's values are single points. A positive binding is a gain. One that breaks or much stretches a bond of the slab counts as reacted, and is used only where no other was found, or where most clusters react. A cluster is heaped if an atom sits on top of others, or stands over 1.2 Å above one and clearly further from the slab, so an upright one counts. Any other is called flat, and can be tilted, puckered or even three-dimensional. Either may be a saddle. This method missed our own marks against measurements. In r²SCAN+rVV10, dimers' binding on metals had a median error of 47% (0.09 eV; always guessing the measured median gives 34%), too strong in 6 of 14, with the right sign in 10 of 11 changes over 0.1 eV. Lone atoms' binding, nearly all on metals, had a median error of 26% (0.53 eV; always guessing the measured median gives 15%), too strong in 21 of 26, with the right sign in 48 of 62 changes over 0.1 eV. Whether the flat cluster of six is the lower gave the observed wetting in 50 of 59 pairs, and wrongly said 'wets' in 9 and 'does not wet' in 0, while guessing that metals alone are wetted gets 50. No nitride, silica or passivated face was among these. The search can miss a form's lowest cluster, and the slab, its mesh or a sheet's cell can be too small. A search of twice the effort from another seed, on 25 random pairs whose surface mostly stays intact, ended over 0.1 eV lower for 8 of 129 structures and as much higher for 1 (by at most 1.2 eV, or 11% of that one's binding against free atoms). It found 6 forms that the first hadn't, and missed 3. With a denser mesh (and a metal one layer thicker) or a wider sheet, the binding per atom of 12 clusters of four against free atoms moved by at most 0.09 eV (2%). Heaped less flat moved by at most 0.11 eV (10% of its mean size), but for one case whose new search missed the lowest heap, by 2.0 eV."], "members": [{"member": "Al", "note": "Its own record lists doubts.", "r²SCAN+rVV10": 0.44, "RPBE": 0.43, "PBEsol": 0.47}, {"member": "In", "note": "Its own record lists doubts.", "r²SCAN+rVV10": 0.3, "RPBE": 0.2, "PBEsol": 0.31}, {"member": "Mg", "note": "A reacted structure lies 0.5 eV lower in r²SCAN+rVV10. Its own record lists doubts.", "r²SCAN+rVV10": 0.49, "RPBE": 0.48, "PBEsol": 0.49}, {"member": "Mn", "note": "A reacted structure lies 2.2 eV lower in r²SCAN+rVV10. Its own record lists doubts.", "r²SCAN+rVV10": 0.55, "RPBE": 0.56, "PBEsol": 0.63}, {"member": "Mo", "note": "A reacted structure lies 2.6 eV lower in r²SCAN+rVV10. Its own record lists doubts.", "r²SCAN+rVV10": 0.82, "RPBE": 0.76, "PBEsol": 0.86}, {"member": "Re", "note": "A reacted structure lies 3.8 eV lower in r²SCAN+rVV10. Its own record lists doubts.", "r²SCAN+rVV10": 0.81, "RPBE": 0.78}, {"member": "Sn", "note": "Its own record lists doubts.", "r²SCAN+rVV10": -0.11, "RPBE": -0.08, "PBEsol": -0.04}, {"member": "W", "note": "A reacted structure lies 3.3 eV lower in r²SCAN+rVV10. Its own record lists doubts.", "r²SCAN+rVV10": 1.43, "RPBE": 1.34, "PBEsol": 1.43}], "agreement": {"margin": 0.04, "all methods": {"on_each_member's_sign": {"agree": 7, "disagree": 0, "too_close_to_tell": 1}, "on_each_pair's_order": {"agree": 26, "disagree": 0, "too_close_to_tell": 2}}, "RPBE against r²SCAN+rVV10": {"on_each_member's_sign": {"agree": 8, "disagree": 0}, "on_each_pair's_order": {"agree": 27, "disagree": 0, "too_close_to_tell": 1}, "mean_difference": -0.0325, "mean_absolute_difference_as_percent_of_the_mean_size": 6.9, "mean_absolute_difference_in_changes_between_members_as_percent_of_their_mean_size": 10.9}, "PBEsol against r²SCAN+rVV10": {"on_each_member's_sign": {"agree": 6, "disagree": 0, "too_close_to_tell": 1}, "on_each_pair's_order": {"agree": 20, "disagree": 0, "too_close_to_tell": 1}, "mean_difference": 0.0329, "mean_absolute_difference_as_percent_of_the_mean_size": 5.6, "mean_absolute_difference_in_changes_between_members_as_percent_of_their_mean_size": 7.1}}}, {"quantity": "energy per atom over the bulk metal, in eV", "methods_and_checks": ["Slab DFT in our DFT code, on the lowest flat and heaped clusters that a search with learned potentials and DFT found. Each semilocal method relaxed those, and any hybrid's or VASP's values are single points. A positive binding is a gain. One that breaks or much stretches a bond of the slab counts as reacted, and is used only where no other was found, or where most clusters react. A cluster is heaped if an atom sits on top of others, or stands over 1.2 Å above one and clearly further from the slab, so an upright one counts. Any other is called flat, and can be tilted, puckered or even three-dimensional. Either may be a saddle. This method missed our own marks against measurements. In r²SCAN+rVV10, dimers' binding on metals had a median error of 47% (0.09 eV; always guessing the measured median gives 34%), too strong in 6 of 14, with the right sign in 10 of 11 changes over 0.1 eV. Lone atoms' binding, nearly all on metals, had a median error of 26% (0.53 eV; always guessing the measured median gives 15%), too strong in 21 of 26, with the right sign in 48 of 62 changes over 0.1 eV. Whether the flat cluster of six is the lower gave the observed wetting in 50 of 59 pairs, and wrongly said 'wets' in 9 and 'does not wet' in 0, while guessing that metals alone are wetted gets 50. No nitride, silica or passivated face was among these. The search can miss a form's lowest cluster, and the slab, its mesh or a sheet's cell can be too small. A search of twice the effort from another seed, on 25 random pairs whose surface mostly stays intact, ended over 0.1 eV lower for 8 of 129 structures and as much higher for 1 (by at most 1.2 eV, or 11% of that one's binding against free atoms). It found 6 forms that the first hadn't, and missed 3. With a denser mesh (and a metal one layer thicker) or a wider sheet, the binding per atom of 12 clusters of four against free atoms moved by at most 0.09 eV (2%). Heaped less flat moved by at most 0.11 eV (10% of its mean size), but for one case whose new search missed the lowest heap, by 2.0 eV."], "members": [{"member": "Al", "note": "Its own record lists doubts.", "r²SCAN+rVV10": -0.06, "RPBE": -0.02, "PBEsol": -0.05}, {"member": "Mg", "note": "A reacted structure lies 0.5 eV lower in r²SCAN+rVV10. Its own record lists doubts.", "r²SCAN+rVV10": 0.08, "RPBE": 0.15, "PBEsol": 0.04}, {"member": "Mo", "note": "A reacted structure lies 2.6 eV lower in r²SCAN+rVV10. Its own record lists doubts.", "r²SCAN+rVV10": 1.3, "RPBE": 1.08, "PBEsol": 1.24}, {"member": "Re", "note": "A reacted structure lies 3.8 eV lower in r²SCAN+rVV10. Its own record lists doubts.", "r²SCAN+rVV10": 1.54, "RPBE": 1.27, "PBEsol": 1.5}, {"member": "W", "note": "A reacted structure lies 3.3 eV lower in r²SCAN+rVV10. Its own record lists doubts.", "r²SCAN+rVV10": 1.84, "RPBE": 1.56, "PBEsol": 1.7}], "agreement": {"margin": 0.04, "all methods": {"on_each_member's_sign": {"agree": 3, "disagree": 0, "too_close_to_tell": 2}, "on_each_pair's_order": {"agree": 10, "disagree": 0}}, "RPBE against r²SCAN+rVV10": {"on_each_member's_sign": {"agree": 4, "disagree": 0, "too_close_to_tell": 1}, "on_each_pair's_order": {"agree": 10, "disagree": 0}, "mean_difference": -0.132, "mean_absolute_difference_as_percent_of_the_mean_size": 18.3, "mean_absolute_difference_in_changes_between_members_as_percent_of_their_mean_size": 19.2}, "PBEsol against r²SCAN+rVV10": {"on_each_member's_sign": {"agree": 4, "disagree": 0, "too_close_to_tell": 1}, "on_each_pair's_order": {"agree": 10, "disagree": 0}, "mean_difference": -0.054, "mean_absolute_difference_as_percent_of_the_mean_size": 6.0, "mean_absolute_difference_in_changes_between_members_as_percent_of_their_mean_size": 6.1}}}]}